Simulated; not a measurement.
{"property": "how strain changes a point defect's energies", "host": "rutile GeO2", "formula": "GeO2", "defect": "Al on a site of Ge paired with Ga on a site of Ge", "symbol": "Al_Ge–Ga_Ge", "method": "Plane-wave PAW DFT, in a supercell of 144 sites with one k-point away from Γ, Gaussian smearing of 0.01 eV and no symmetry, at 0 K and without vibrations, dispersion or spin–orbit coupling. Each charge starts from its own lowest site, structure and spin, which a search of many sites, rebonded shapes and random moves had found in r²SCAN and HSE06, without strain and with an older build. HSE06 relaxed the atoms to 0.005 eV/Å without strain, and to 0.01 at each strain of the series. DD-r²SCAN, r²SCAN and HSEsol each moved the atoms again, without strain. Each method has its own lattice and elastic constants, and its cutoff's middle is 510 eV in HSE06, 570 eV in DD-r²SCAN, 570 eV in r²SCAN and 570 eV in HSEsol. DD-r²SCAN is a dielectric-dependent global hybrid on r²SCAN, whose 24.9% of exact exchange is the inverse of r²SCAN's optical permittivity. G₀W₀ gives only the slope of the host's gap, on r²SCAN's orbitals and lattice and among 4×4×4 k-points, and warned that its gap or screening isn't converged. Each relaxed cell was searched for lower electronic states, with an open shell's net spin held. A strained one starts from the unstrained structure and magnetic order, so another form may come lower under strain. Dipoles come from the stress less the perfect supercell's, averaged over the defect's own symmetry. Charged formation energies have Kumagai and Oba's correction, with r²SCAN's static permittivity and its slope in the strain. Their dipoles take the band edge's own slope, in place of the program's estimated offset.", "known_error": "Against measurements, and as a share of their mean size, HSE06 missed the volumes of 12 dopants in Si, Ge, GaAs and diamond by 20% on average, the pressure shifts of 16 levels in Si, Ge, GaAs and InP by 19%, and the traceless dipoles of 6 defects in Si and diamond by 26%, with every clear sign right. Most of those levels' shifts are largely the band's own. No other host was checked, and so no oxide or nitride.", "definitions": "Strain and stress are positive in tension. The conventional cell's a lies along x and its b in the plane of x and y, and tensors are listed as xx, yy, zz, yz, xz and xy. The elastic dipole is minus the formation energy's slope in the strain, with the atoms' chemical potentials fixed. The relaxation volume is that energy's slope in the pressure, where 1 Å³ is 6.24 meV/GPa. It's the crystal's change of volume at a fixed number of sites. An atom's listed neighbours are only its nearest, and may leave out bonds that are over about a tenth longer. A charged defect's values depend on where its electrons go, and have the Fermi level tied to the valence band's top unless they name the conduction band. Where a strain splits either edge, dipoles and slopes take its mean, while the series takes the highest valence state and the lowest conduction one. Under biaxial strain the crystal is a film on the named plane with a free face, and under uniaxial stress a bar along the named direction with free sides, both by linear elasticity. The values hold only for the printed form and its copies under the host's symmetry. Any form on an unlike site or along an unlike bond wasn't strained, though it can lie close in energy and have slopes of the other sign.", "notes": ["At the charge -2: In the search this pair lay above its separated parts at every Fermi level, so it isn't bound, and would last only while they can't move.", "By the search it can also take the charge +1, at which it wasn't strained.", "All the methods share a supercell and k-point that needn't have the host's symmetry. Where an unpaired electron has nearly equal orbitals to choose from, that can pick one or turn the dipole.", "r²SCAN has no value for the charge 0, since a carrier spread over the supercell.", "r²SCAN has no value for the charge -1, since its spin was shared out differently."], "host_crystal": {"space_group": "P4_2/mnm", "a_b_c_Å": {"HSE06": [4.408, 4.408, 2.861], "DD-r²SCAN": [4.369, 4.369, 2.844], "r²SCAN": [4.412, 4.412, 2.87], "HSEsol": [4.372, 4.372, 2.849]}, "volume_per_atom_Å3": {"HSE06": 9.27, "DD-r²SCAN": 9.05, "r²SCAN": 9.31, "HSEsol": 9.08}, "bulk_modulus_GPa": {"HSE06": 244, "DD-r²SCAN": 274, "r²SCAN": 241, "HSEsol": 263}, "elastic_constants_in_HSE06_GPa": {"C11": 330, "C12": 179, "C13": 183, "C33": 603, "C44": 158, "C66": 261}, "band_gap_eV": {"HSE06": 3.85, "DD-r²SCAN": 5.43, "r²SCAN": 2.5, "HSEsol": 4.06}, "gap_under_pressure_meV_per_GPa": {"HSE06": 52.8, "DD-r²SCAN": 52.1, "r²SCAN": 51.4, "HSEsol": 51.9, "G₀W₀": 64.3}, "dipole_to_add_per_unit_charge_for_the_conduction_band_in_HSE06_eV": [11.6, 11.6, 20.1, 0.0, 0.0, 0.0]}, "states": [{"charge": 0, "net_spin_μB": 2, "structure_in_HSE06": {"point_group_within_0.04_Å": "m", "in_words": "One Al has 6 O at 1.84 to 1.99 Å, and lies on a site of Ge, which in the perfect crystal has 6 neighbours at a mean 1.89 Å. One Ga has 6 O at 1.86 to 2.06 Å, and lies 0.18 Å from a site of Ge, which in the perfect crystal has 6 neighbours at a mean 1.88 Å. The largest moments, in μB, are 0.79 on O and 0.77 on O.", "nearest_atoms_Å": ["Al -1.21 -1.21 -0.71", "Ga 1.21 1.21 0.71", "O -2.51 -2.51 -0.70", "O 1.97 1.97 -0.81", "O -1.98 -0.27 -2.13", "O 1.97 1.97 2.25", "O -0.27 -1.98 -2.13", "O -0.26 -1.96 0.73", "O -1.96 -0.26 0.73", "O -0.30 2.42 0.72", "O 2.42 -0.30 0.72", "O 0.20 0.20 -0.78", "O 0.21 0.21 2.21"]}, "Bader_charges_and_volumes_in_HSE06": "Al +2.60 e and 3.1 Å³; Ga +2.08 e and 6.6 Å³; the perfect host's Ge +2.64 e and 5.9 Å³; the perfect host's O -1.32 e and 11.0 Å³", "elastic_dipole_eV": {"HSE06": [5.9, 5.9, 8.4, -0.1, -0.1, 8.3], "DD-r²SCAN": [7.1, 7.1, 9.4, -0.1, -0.1, 9.7], "HSEsol": [5.9, 5.9, 7.9, -0.2, -0.2, 7.5]}, "relaxation_volume_Å3": {"HSE06": 4.1, "DD-r²SCAN": 4.4, "HSEsol": 3.8}, "slopes_of_the_formation_energy": {"meV_per_%_of_biaxial_strain": {"(0 0 1)": {"HSE06": -68, "DD-r²SCAN": -85, "HSEsol": -69}}, "meV_per_%_of_strain_under_uniaxial_stress": {"[1 0 0]": {"HSE06": -19, "DD-r²SCAN": -22, "HSEsol": -18}}}}, {"charge": -1, "net_spin_μB": 1, "structure_in_HSE06": {"point_group_within_0.04_Å": "m", "in_words": "One Al has 6 O at 1.84 to 1.98 Å, and lies on a site of Ge, which in the perfect crystal has 6 neighbours at a mean 1.89 Å. One Ga has 6 O at 1.89 to 2.05 Å, and lies on a site of Ge, which in the perfect crystal has 6 neighbours at a mean 1.88 Å. The largest moments, in μB, are 0.77 on O.", "nearest_atoms_Å": ["Al -1.17 -1.17 -0.74", "Ga 1.17 1.17 0.74", "O -2.47 -2.47 -0.73", "O -0.22 -1.93 0.69", "O -1.94 -0.23 -2.17", "O -1.93 -0.22 0.69", "O -0.23 -1.94 -2.16", "O 2.01 2.01 2.21", "O 1.99 1.99 -0.80", "O 0.26 0.26 2.18", "O -0.27 2.49 0.68", "O 2.49 -0.27 0.68", "O 0.23 0.23 -0.81"]}, "Bader_charges_and_volumes_in_HSE06": "Al +2.60 e and 3.1 Å³; Ga +2.09 e and 6.6 Å³", "elastic_dipole_eV": {"HSE06": [4.7, 4.7, 6.5, -0.2, -0.2, 3.2], "DD-r²SCAN": [5.6, 5.6, 7.1, -0.3, -0.3, 3.9], "HSEsol": [4.8, 4.8, 6.0, -0.2, -0.2, 2.8]}, "relaxation_volume_Å3": {"HSE06": 3.2, "DD-r²SCAN": 3.4, "HSEsol": 3.0}, "relaxation_volume_with_the_Fermi_level_at_the_conduction_band_Å3": {"HSE06": -5.2, "DD-r²SCAN": -4.9, "HSEsol": -5.3}, "slopes_of_the_formation_energy": {"meV_per_%_of_biaxial_strain": {"(0 0 1)": {"HSE06": -54, "DD-r²SCAN": -69, "HSEsol": -59}}, "meV_per_%_of_strain_under_uniaxial_stress": {"[1 0 0]": {"HSE06": -15, "DD-r²SCAN": -18, "HSEsol": -15}}}}, {"charge": -2, "net_spin_μB": 0, "structure_in_HSE06": {"point_group_within_0.1_Å": "m", "in_words": "One Al has 6 O at 1.87 to 1.96 Å, and lies on a site of Ge, which in the perfect crystal has 6 neighbours at a mean 1.89 Å. One Ga has 6 O at 1.90 to 1.97 Å, and lies on a site of Ge, which in the perfect crystal has 6 neighbours at a mean 1.88 Å.", "nearest_atoms_Å": ["Al -1.08 -1.08 -0.71", "Ga 1.08 1.08 0.71", "O 0.24 0.24 -0.77", "O -0.24 -1.96 0.73", "O -1.98 -0.26 -2.15", "O -1.96 -0.24 0.73", "O -0.26 -1.98 -2.15", "O 0.23 0.23 2.22", "O 1.99 1.99 -0.76", "O -2.47 -2.47 -0.70", "O 1.97 1.97 2.21", "O -0.29 2.50 0.73", "O 2.50 -0.29 0.73"]}, "Bader_charges_and_volumes_in_HSE06": "Al +2.60 e and 3.1 Å³; Ga +2.09 e and 6.5 Å³", "elastic_dipole_eV": {"HSE06": [5.9, 5.9, 6.4, -0.1, -0.1, -0.8], "DD-r²SCAN": [6.7, 6.7, 6.6, -0.1, -0.1, -0.8], "r²SCAN": [5.5, 5.5, 5.7, -0.1, -0.1, -0.7], "HSEsol": [6.2, 6.2, 6.0, -0.1, -0.1, -0.7]}, "relaxation_volume_Å3": {"HSE06": 3.9, "DD-r²SCAN": 3.9, "r²SCAN": 3.7, "HSEsol": 3.7}, "relaxation_volume_with_the_Fermi_level_at_the_conduction_band_Å3": {"HSE06": -13.0, "DD-r²SCAN": -12.8, "r²SCAN": -12.8, "HSEsol": -12.9}, "slopes_of_the_formation_energy": {"meV_per_%_of_biaxial_strain": {"(0 0 1)": {"HSE06": -79, "DD-r²SCAN": -93, "r²SCAN": -76, "HSEsol": -87}}, "meV_per_%_of_strain_under_uniaxial_stress": {"[1 0 0]": {"HSE06": -22, "DD-r²SCAN": -24, "r²SCAN": -20, "HSEsol": -23}}}}], "levels": [{"transition": "(0/-1)", "above_the_valence_band_eV": {"HSE06": 0.24, "DD-r²SCAN": 0.88, "HSEsol": 0.15}, "growth_of_its_distance_from_the_valence_band_meV_per_GPa": {"HSE06": -6, "DD-r²SCAN": -6, "HSEsol": -5}, "growth_of_its_distance_from_the_conduction_band_meV_per_GPa": {"HSE06": 58, "DD-r²SCAN": 58, "HSEsol": 57}}, {"transition": "(-1/-2)", "above_the_valence_band_eV": {"HSE06": 0.85, "DD-r²SCAN": 1.53, "HSEsol": 0.78}, "growth_of_its_distance_from_the_valence_band_meV_per_GPa": {"HSE06": 4, "DD-r²SCAN": 3, "HSEsol": 4}, "growth_of_its_distance_from_the_conduction_band_meV_per_GPa": {"HSE06": 49, "DD-r²SCAN": 49, "HSEsol": 48}}], "agreement_of_the_methods": "Each of the defect's volumes and slopes has 3 to 4 methods. Of the 15 that aren't close to zero, they agree on every sign, and their range is a median 18% of the largest size. They agree on the order of the charges' volumes.", "series_in_HSE06": {"hydrostatic_pressure": {"volume_change_%": [-1.5, 0.0, 1.5], "pressure_GPa": [3.84, 0.0, -3.49], "band_gap_eV": [4.052, 3.854, 3.665], "charge_0": {"change_in_formation_energy_meV": [94, 0, -95], "mean_distance_from_Al_to_its_6_nearest_O_Å": [1.881, 1.891, 1.902], "mean_distance_from_Ga_to_its_6_nearest_O_Å": [1.944, 1.954, 1.963]}, "charge_-1": {"change_in_formation_energy_meV": [75, 0, -75], "mean_distance_from_Al_to_its_6_nearest_O_Å": [1.875, 1.885, 1.896], "mean_distance_from_Ga_to_its_6_nearest_O_Å": [1.939, 1.949, 1.959]}, "charge_-2": {"change_in_formation_energy_meV": [93, 0, -92], "mean_distance_from_Al_to_its_6_nearest_O_Å": [1.885, 1.895, 1.906], "mean_distance_from_Ga_to_its_6_nearest_O_Å": [1.937, 1.947, 1.957]}, "(0/-1)_above_the_valence_band_eV": [0.218, 0.237, 0.256], "(-1/-2)_above_the_valence_band_eV": [0.868, 0.851, 0.833]}, "biaxial_strain_on_(0 0 1)": {"strain_%": [-2.0, -1.0, 0.0, 1.0, 2.0], "stress_GPa": [-8.97, -4.23, 0.0, 3.73, 6.98], "volume_change_per_unit_strain": 1.39, "band_gap_eV": [4.126, 3.977, 3.854, 3.756, 3.685], "rise_of_the_valence_top_beyond_its_mean_slope_meV": [-15, -4, 0, -4, -15], "charge_0": {"change_in_formation_energy_meV": [149, 71, 0, -64, -122], "mean_distance_from_Al_to_its_6_nearest_O_Å": [1.875, 1.883, 1.891, 1.899, 1.907], "mean_distance_from_Ga_to_its_6_nearest_O_Å": [1.941, 1.947, 1.954, 1.96, 1.965]}, "charge_-1": {"change_in_formation_energy_meV": [132, 61, 0, -51, -93], "mean_distance_from_Al_to_its_6_nearest_O_Å": [1.869, 1.877, 1.885, 1.893, 1.902], "mean_distance_from_Ga_to_its_6_nearest_O_Å": [1.934, 1.942, 1.949, 1.956, 1.963]}, "charge_-2": {"change_in_formation_energy_meV": [186, 88, 0, -77, -144], "mean_distance_from_Al_to_its_6_nearest_O_Å": [1.879, 1.887, 1.895, 1.903, 1.911], "mean_distance_from_Ga_to_its_6_nearest_O_Å": [1.931, 1.939, 1.947, 1.955, 1.962]}, "(0/-1)_above_the_valence_band_eV": [0.219, 0.226, 0.237, 0.25, 0.266], "(-1/-2)_above_the_valence_band_eV": [0.905, 0.878, 0.851, 0.825, 0.799]}, "uniaxial_stress_along_[1 0 0]": {"strain_%": [-1.0, 0.0, 1.0], "stress_GPa": [-2.19, 0.0, 2.19], "volume_change_per_unit_strain": 0.38, "band_gap_eV": [3.891, 3.854, 3.829], "rise_of_the_valence_top_beyond_its_mean_slope_meV": [-7, 0, -6], "charge_0": {"change_in_formation_energy_meV": [17, 0, -20], "mean_distance_from_Al_to_its_6_nearest_O_Å": [1.889, 1.891, 1.893], "mean_distance_from_Ga_to_its_6_nearest_O_Å": [1.952, 1.954, 1.956]}, "charge_-1": {"change_in_formation_energy_meV": [22, 0, -10], "mean_distance_from_Al_to_its_6_nearest_O_Å": [1.883, 1.885, 1.888], "mean_distance_from_Ga_to_its_6_nearest_O_Å": [1.947, 1.949, 1.951]}, "charge_-2": {"change_in_formation_energy_meV": [36, 0, -11], "mean_distance_from_Al_to_its_6_nearest_O_Å": [1.893, 1.895, 1.898], "mean_distance_from_Ga_to_its_6_nearest_O_Å": [1.945, 1.947, 1.949]}, "(0/-1)_above_the_valence_band_eV": [0.241, 0.237, 0.247], "(-1/-2)_above_the_valence_band_eV": [0.865, 0.851, 0.849]}}, "run_times": ["HSE06 relaxation and search for lower states of the perfect supercell, in the DFT code (144 atoms): 21 s on one H200.", "HSE06 relaxation and search for lower states, in the DFT code, 3 runs (144 atoms): 26 to 32 s each on one H100.", "HSE06 relaxations and searches for lower states under strain of the perfect supercell, in the DFT code, 2 runs (144 atoms): 35 to 42 s each on one H200.", "HSE06 relaxations and searches for lower states under strain of the perfect supercell, in the DFT code (144 atoms): 75 s on one H100.", "HSE06 relaxations and searches for lower states under strain, in the DFT code, 3 runs (144 atoms): 178 to 204 s each on one H100.", "DD-r²SCAN relaxation and search for lower states of the perfect supercell, in the DFT code (144 atoms): 28 s on one H200.", "DD-r²SCAN relaxation and search for lower states, in the DFT code, 3 runs (144 atoms): 34 to 58 s each on one H100.", "r²SCAN relaxation and search for lower states of the perfect supercell, in the DFT code (144 atoms): 155 s on 8 vCPUs (Intel Xeon).", "r²SCAN relaxation and search for lower states, in the DFT code, 3 runs (144 atoms): 126 to 427 s each on 8 vCPUs (AMD EPYC 9755).", "HSEsol relaxation and search for lower states of the perfect supercell, in the DFT code (144 atoms): 31 s on one H200.", "HSEsol relaxation and search for lower states, in the DFT code, 3 runs (144 atoms): 36 to 48 s each on one H100."]}